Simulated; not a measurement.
{"series": "The 180° wall on (11-20), the armchair inversion boundary, in AlN with about 12% of its Al replaced, in arrangement 1", "what_changes": "the guests", "about": "These values are gathered from the members' own records, and the series may have further members that aren't given here. A pair of members is compared in the methods that have both. The methods disagree on it if two put it in opposite orders, each by more than any stated margin, and it's otherwise too close to tell if one is within that margin. Signs are counted likewise. A percentage is null where the mean size is within the margin. Agreement between methods doesn't show that they're right.", "quantities": [{"quantity": "the wall's energy, in mJ/m²", "methods_and_checks": ["Plane-wave PAW DFT at 0 K in the DFT code. The structures are r²SCAN+rVV10's, and the other methods are single points on those, scaled to their own lattices. No directly measured wall energy was found to check these against."], "members": [{"member": "B", "r²SCAN+rVV10": 317.0, "r²SCAN": 302.0, "PBEsol": 311.0, "LDA": 329.0, "HSE06": 306.0}, {"member": "La", "r²SCAN+rVV10": 268.0, "r²SCAN": 254.0, "PBEsol": 252.0, "LDA": 268.0, "HSE06": 252.0}, {"member": "Sc", "r²SCAN+rVV10": 266.0, "r²SCAN": 254.0, "PBEsol": 256.0, "LDA": 269.0, "HSE06": 254.0}], "agreement": {"margin": 10.0, "all methods": {"on_each_member's_sign": {"agree": 3, "disagree": 0}, "on_each_pair's_order": {"agree": 2, "disagree": 0, "too_close_to_tell": 1}}, "r²SCAN against r²SCAN+rVV10": {"on_each_member's_sign": {"agree": 3, "disagree": 0}, "on_each_pair's_order": {"agree": 2, "disagree": 0, "too_close_to_tell": 1}, "mean_difference": -13.7, "mean_absolute_difference_as_percent_of_the_mean_size": 4.8, "mean_absolute_difference_in_changes_between_members_as_percent_of_their_mean_size": 5.9}, "PBEsol against r²SCAN+rVV10": {"on_each_member's_sign": {"agree": 3, "disagree": 0}, "on_each_pair's_order": {"agree": 2, "disagree": 0, "too_close_to_tell": 1}, "mean_difference": -10.7, "mean_absolute_difference_as_percent_of_the_mean_size": 3.8, "mean_absolute_difference_in_changes_between_members_as_percent_of_their_mean_size": 19.6}, "LDA against r²SCAN+rVV10": {"on_each_member's_sign": {"agree": 3, "disagree": 0}, "on_each_pair's_order": {"agree": 2, "disagree": 0, "too_close_to_tell": 1}, "mean_difference": 5.0, "mean_absolute_difference_as_percent_of_the_mean_size": 1.8, "mean_absolute_difference_in_changes_between_members_as_percent_of_their_mean_size": 23.5}, "HSE06 against r²SCAN+rVV10": {"on_each_member's_sign": {"agree": 3, "disagree": 0}, "on_each_pair's_order": {"agree": 2, "disagree": 0, "too_close_to_tell": 1}, "mean_difference": -13.0, "mean_absolute_difference_as_percent_of_the_mean_size": 4.6, "mean_absolute_difference_in_changes_between_members_as_percent_of_their_mean_size": 9.8}}}, {"quantity": "the mean barrier to one step of the wall, in mJ/m²", "methods_and_checks": ["Plane-wave PAW DFT at 0 K in the DFT code. The structures are r²SCAN+rVV10's, and the other methods are single points on those, scaled to their own lattices. These barriers are for a periodic cell, and none has been checked against a measurement. In AlN eight defects' effects on one changed by 100% of their mean size, on average, in a cell of twice the area. The wall was held flat, so that all the rows of atoms in one plane reverse together. A wall that moves row by row meets lower barriers."], "members": [{"member": "B", "r²SCAN+rVV10": 274.0, "r²SCAN": 274.0, "PBEsol": 253.0, "LDA": 266.0, "HSE06": 271.0}, {"member": "La", "r²SCAN+rVV10": 258.0, "r²SCAN": 258.0, "PBEsol": 235.0, "LDA": 248.0, "HSE06": 255.0}, {"member": "Sc", "r²SCAN+rVV10": 269.0, "r²SCAN": 270.0, "PBEsol": 243.0, "LDA": 256.0, "HSE06": 266.0}], "agreement": {"margin": 10.0, "all methods": {"on_each_member's_sign": {"agree": 3, "disagree": 0}, "on_each_pair's_order": {"agree": 1, "disagree": 0, "too_close_to_tell": 2}}, "r²SCAN against r²SCAN+rVV10": {"on_each_member's_sign": {"agree": 3, "disagree": 0}, "on_each_pair's_order": {"agree": 2, "disagree": 0, "too_close_to_tell": 1}, "mean_difference": 0.333, "mean_absolute_difference_as_percent_of_the_mean_size": 0.1, "mean_absolute_difference_in_changes_between_members_as_percent_of_their_mean_size": 6.2}, "PBEsol against r²SCAN+rVV10": {"on_each_member's_sign": {"agree": 3, "disagree": 0}, "on_each_pair's_order": {"agree": 1, "disagree": 0, "too_close_to_tell": 2}, "mean_difference": -23.3, "mean_absolute_difference_as_percent_of_the_mean_size": 8.7, "mean_absolute_difference_in_changes_between_members_as_percent_of_their_mean_size": 31.3}, "LDA against r²SCAN+rVV10": {"on_each_member's_sign": {"agree": 3, "disagree": 0}, "on_each_pair's_order": {"agree": 1, "disagree": 0, "too_close_to_tell": 2}, "mean_difference": -10.3, "mean_absolute_difference_as_percent_of_the_mean_size": 3.9, "mean_absolute_difference_in_changes_between_members_as_percent_of_their_mean_size": 31.3}, "HSE06 against r²SCAN+rVV10": {"on_each_member's_sign": {"agree": 3, "disagree": 0}, "on_each_pair's_order": {"agree": 2, "disagree": 0, "too_close_to_tell": 1}, "mean_difference": -3.0, "mean_absolute_difference_as_percent_of_the_mean_size": 1.1, "mean_absolute_difference_in_changes_between_members_as_percent_of_their_mean_size": 0.0}}}]}